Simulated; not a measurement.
{"material": "P6₃/mmc InGaO₃(0001) on I4/mmm Bi₂O₂Se(112)", "family": "junctions of semiconductors and insulators", "design": {"substrate": "Bi2O2Se", "film": "InGaO3", "fit": 1}, "method": "One abrupt interface between two stoichiometric slabs in vacuum, at 0 K, with the film strained to the substrate. Indices are on the axes of each space group's standard setting. Each crystal was relaxed beforehand in r²SCAN+rVV10 in VASP. The learned potential PET-MAD ranked its faces and endings, and with D3 chose the arrangement, and but for magnetic metals and some other magnets set the film's thinning and inner displacements and each slab's far face, which DFT holds as they are. r²SCAN+rVV10 in our DFT code (PAW, 480 eV, dipole correction) relaxed up to 6 Å on each side of the interface, and the same atoms of each slab alone, for up to three pairs of endings. The values are those of the pair with the highest work of separation less the cost of its two cuts, which is the potential's less what the bare slabs gain in DFT. Band edges are those of the unstrained bulk crystals in HSE06, plus any spin–orbit shift, lined up by the atoms' potentials in each slab's middle, and followed to the interface along any field there. The spin–orbit shifts of Bi₂O₂Se are HSE06's own, on that build. They're how far the whole zone's edges move, against the mean potential, when the coupling is turned on. The spin–orbit shifts of InGaO₃ are from r²SCAN in VASP.", "check_against_measurements": {"summary": "The valence offsets were compared with published measurements on 103 pairs, whatever face was measured, and the conduction offsets on 40, many of them derived from measured gaps. They were 0.91 and 0.93 eV off (root mean square). Half of the valence offsets were within 0.38 eV, but 19 missed by over 1 eV, and the worst by 3.9 eV. Sorted afterwards, those with a face that is said to be made neutral by a partly filled plane, or with a warning of a field, did no better than predicting no change, and those with a gap of over 6 eV were about 1.2 eV off. The work and the dipole are unchecked. About a fifth of the library was added after this comparison: most of its magnets, ordered alloys and semimetals, every crystal of over 24 atoms, and those with Pr, Nd or a noble gas.", "properties": {"valence offset": {"bar": "missed, with a mean error in a change of 0.92 eV, against a bar of 0.35 and 1.76 for predicting no change", "least_change_taken_as_resolved": "0.95 eV"}, "conduction offset": {"bar": "missed, with a mean error in a change of 0.70 eV, against a bar of 0.35 and 1.42 for predicting no change", "least_change_taken_as_resolved": "0.95 eV"}}}, "known_limit": "Our DFT code often warns that a k-mesh, which is shifted off Γ, lacks the crystal's symmetry. For 107 bulk crystals with that warning, the HSE06 gaps were within 0.1 eV of VASP's. Its effect on the slabs is untested.", "warnings": ["Nothing tests how far the two crystals would react in time, or whether this interface could be grown. Other faces, endings or oxygen contents can give very different values."], "caution": "Some of these results are doubtful; see the notes after them.", "substrate": {"formula": "Bi2O2Se", "space_group": "I4/mmm", "lattice_lengths_A": [3.884, 3.884, 12.224], "face": "(112)", "cells_in_the_ending": 1, "outer_planes_before_relaxing": "Bi, O₂Se at 0.7 Å, Bi at 1.5 Å, Bi at 2.5 Å", "on_the_relaxed_bare_face": "each element's outermost atom lies at a depth of 0.0 Å for Bi, 0.3 Å for O and 0.4 Å for Se", "hse06_gap_eV": 0.86, "r2scan_rvv10_gap_without_spin_orbit_coupling_eV": 0.85, "spin_orbit_coupling_included": true, "bare_ionisation_energy_eV": 5.27, "bare_electron_affinity_eV": 4.41}, "film": {"formula": "InGaO3", "space_group": "P6_3/mmc", "lattice_lengths_A": [3.322, 3.322, 12.027], "face": "(0001)", "cells_in_the_ending": 2, "outer_planes_before_relaxing": "GaO, O₂ at 2.0 Å", "on_the_relaxed_bare_face": "each element's outermost atom lies at a depth of 0.0 Å for O, 0.7 Å for Ga and 3.5 Å for In", "note": "The lattice lengths are the unstrained crystal's, and the bare levels the strained film's.", "hse06_gap_eV": 3.29, "r2scan_rvv10_gap_without_spin_orbit_coupling_eV": 2.19, "spin_orbit_coupling_included": true, "bare_ionisation_energy_eV": 8.0, "bare_electron_affinity_eV": 4.71}, "fit": "4 cells of InGaO₃(0001) on 1 of Bi₂O₂Se(112), with [01-10] along [1-10], in 36.8 Å² and 105 atoms; the film is strained by +0.9% and −4.5% in the plane and +1.7% along its normal", "values": {"valence_offset_eV": -1.95, "conduction_offset_eV": 0.48, "work_of_separation_J_per_m2": 0.99, "shortest_distance_across_A": 1.88, "interface_dipole_eV": 0.78, "alignment": "straddling (type I), with the lower conduction edge in Bi₂O₂Se and the higher valence edge in Bi₂O₂Se"}, "standard_errors": {}, "definitions": {"valence_offset_eV": "The film's valence edge less the substrate's.", "conduction_offset_eV": "The film's conduction edge less the substrate's.", "work_of_separation_J_per_m2": "The energy to part the interface into two relaxed slabs, with the film still strained.", "shortest_distance_across_A": "The shortest distance between an atom of the substrate and one of the film.", "interface_dipole_eV": "How far joining raises the film's levels against the substrate's, from where a common vacuum level puts them."}, "search": ["the learned potential PET-MAD, with D3's dispersion, relaxed 32 placings, and has a work of separation of 0.99 J/m² for this one", "Bi₂O₂Se ends, before relaxing and in one cell of its face, in Bi, O₂Se at 0.7 Å, Bi at 1.5 Å, Bi at 2.5 Å", "InGaO₃(0001) is made neutral by a partly filled outer plane, and ends, before relaxing and in 2 cells of its face, in GaO, O₂ at 2.0 Å"], "other_endings": [], "bonding": "shortest distance across 1.88 Å (Ga–O, the film's atom first); contacts within 1.17 times their covalent radii and 0.7 Å of both atoms' shortest: Ga–O 2.7 per nm² at 1.88 Å, O–Bi 8.1 per nm² at 2.22–2.47 Å, Ga–Se 2.7 per nm² at 2.35 Å", "structure": {"cell_A": [[5.494, 0.0, 0.0], [0.0, 6.701, 0.0], [0.0, 0.0, 56.0]], "symbols": "Bi O O Se Bi Bi O O Se Bi Bi O O Se Bi Bi O O Se Bi Bi O O Se Bi Bi O O Se Bi Bi O O Se Bi Bi O O Se Bi Bi O O Se Bi Ga O O O In In O O Ga O Ga O O O In In O O Ga O Ga O O O In In O O O Ga Ga O O O In In O O Ga O Ga O O O In In O O Ga O Ga O O O In In O O O Ga", "substrate_atoms": 45, "positions_from_the_learned_potential_A": [[2.74, 0.8, 7.53], [4.05, 5.79, 7.87], [1.43, 5.79, 7.87], [5.49, 2.23, 7.89], [2.74, 4.15, 8.5], [5.49, 6.31, 9.45], [1.4, 4.52, 10.27], [4.09, 4.52, 10.27], [2.75, 1.18, 10.25], [0.0, 2.85, 10.96], [2.75, 5.12, 12.05], [4.12, 3.41, 12.79], [1.37, 3.41, 12.79], [5.49, 0.05, 12.79], [2.75, 1.69, 13.52], [5.49, 3.99, 14.56], [1.37, 2.28, 15.29], [4.12, 2.28, 15.29], [2.75, 5.63, 15.29], [5.49, 0.57, 16.03], [2.75, 2.87, 17.06], [4.12, 1.15, 17.8], [1.37, 1.15, 17.8], [5.49, 4.5, 17.8], [2.75, 6.14, 18.53], [5.49, 1.74, 19.57], [1.37, 0.03, 20.3], [4.12, 0.03, 20.3], [2.75, 3.38, 20.3], [5.49, 5.01, 21.04], [2.75, 0.61, 22.07], [4.12, 5.6, 22.81], [1.37, 5.6, 22.81], [5.49, 2.25, 22.81], [2.9, 3.89, 23.62], [0.06, 6.14, 24.55], [1.45, 4.56, 25.32], [4.16, 4.46, 25.4], [2.64, 1.11, 25.16], [0.47, 2.67, 26.01], [2.84, 5.12, 27.2], [4.34, 3.87, 28.75], [2.0, 3.17, 27.57], [5.11, 0.3, 27.58], [3.19, 2.1, 29.16], [4.49, 5.5, 47.78], [4.44, 0.47, 48.47], [2.23, 0.47, 45.94], [4.88, 5.5, 46.0], [1.32, 5.5, 44.96], [4.0, 0.47, 44.79], [3.14, 2.15, 43.76], [0.38, 0.47, 43.83], [3.08, 2.15, 41.82], [1.21, 5.5, 41.82], [0.34, 0.47, 41.82], [3.96, 0.47, 41.82], [3.13, 2.15, 39.85], [0.38, 0.47, 39.85], [1.27, 5.5, 38.76], [4.02, 0.47, 38.76], [2.16, 0.48, 37.68], [4.91, 5.5, 37.68], [2.2, 0.48, 35.71], [1.33, 5.5, 35.71], [4.95, 5.5, 35.71], [4.08, 0.48, 35.71], [2.11, 0.54, 33.73], [4.95, 5.5, 33.77], [1.31, 5.48, 32.74], [3.99, 0.46, 32.71], [3.18, 2.19, 31.48], [0.32, 0.34, 31.54], [1.49, 5.34, 29.34], [0.62, 0.22, 29.73], [4.49, 2.15, 47.78], [4.44, 3.82, 48.47], [2.23, 3.83, 45.94], [4.88, 2.15, 46.0], [1.32, 2.15, 44.96], [4.0, 3.82, 44.79], [3.14, 5.5, 43.76], [0.38, 3.82, 43.83], [3.08, 5.5, 41.82], [1.21, 2.15, 41.82], [0.34, 3.82, 41.82], [3.96, 3.82, 41.82], [3.13, 5.5, 39.85], [0.38, 3.82, 39.85], [1.27, 2.15, 38.76], [4.02, 3.83, 38.76], [2.16, 3.83, 37.68], [4.91, 2.15, 37.68], [2.2, 3.83, 35.71], [1.33, 2.15, 35.71], [4.95, 2.15, 35.71], [4.08, 3.83, 35.71], [2.13, 3.76, 33.74], [4.92, 2.15, 33.68], [1.26, 2.15, 32.56], [3.99, 3.87, 32.68], [3.12, 5.54, 31.68], [0.34, 3.88, 31.55], [1.05, 2.08, 29.73], [0.45, 3.86, 29.69]], "relaxed_positions_A": [[2.74, 0.8, 7.53], [4.05, 5.79, 7.87], [1.43, 5.79, 7.87], [5.49, 2.23, 7.89], [2.74, 4.15, 8.5], [5.49, 6.31, 9.45], [1.4, 4.52, 10.27], [4.09, 4.52, 10.27], [2.75, 1.18, 10.25], [0.0, 2.85, 10.96], [2.75, 5.12, 12.05], [4.12, 3.41, 12.79], [1.37, 3.41, 12.79], [5.49, 0.05, 12.79], [2.75, 1.69, 13.52], [5.49, 3.99, 14.56], [1.37, 2.28, 15.29], [4.12, 2.28, 15.29], [2.75, 5.63, 15.29], [5.49, 0.57, 16.03], [2.75, 2.87, 17.06], [4.12, 1.15, 17.8], [1.37, 1.15, 17.8], [5.49, 4.5, 17.8], [2.75, 6.14, 18.53], [5.49, 1.74, 19.57], [1.37, 0.03, 20.3], [4.12, 0.03, 20.3], [2.75, 3.38, 20.3], [5.49, 5.01, 21.04], [2.75, 0.61, 22.07], [4.12, 5.6, 22.81], [1.37, 5.6, 22.81], [5.49, 2.25, 22.81], [2.88, 3.89, 23.64], [0.06, 6.15, 24.53], [1.44, 4.56, 25.32], [4.15, 4.48, 25.4], [2.61, 1.16, 25.25], [0.38, 2.74, 26.02], [2.81, 5.16, 27.23], [4.35, 3.81, 28.68], [1.77, 3.28, 27.74], [5.17, 0.23, 27.57], [3.18, 2.05, 29.12], [4.53, 5.47, 47.71], [4.47, 0.44, 48.4], [2.27, 0.44, 45.87], [4.92, 5.47, 45.93], [1.36, 5.47, 44.89], [4.03, 0.44, 44.71], [3.17, 2.12, 43.68], [0.42, 0.44, 43.75], [3.12, 2.12, 41.75], [1.25, 5.47, 41.75], [0.37, 0.44, 41.75], [3.99, 0.44, 41.75], [3.16, 2.12, 39.78], [0.41, 0.44, 39.78], [1.31, 5.47, 38.69], [4.05, 0.44, 38.69], [2.2, 0.45, 37.61], [4.95, 5.47, 37.61], [2.24, 0.45, 35.63], [1.37, 5.47, 35.63], [4.99, 5.47, 35.63], [4.11, 0.45, 35.63], [2.14, 0.53, 33.66], [4.98, 5.46, 33.72], [1.35, 5.44, 32.67], [4.02, 0.43, 32.68], [3.25, 2.15, 31.38], [0.33, 0.29, 31.53], [1.55, 5.35, 29.36], [0.61, 0.18, 29.73], [4.53, 2.12, 47.71], [4.47, 3.79, 48.4], [2.27, 3.8, 45.87], [4.92, 2.12, 45.93], [1.36, 2.12, 44.89], [4.03, 3.79, 44.71], [3.17, 5.47, 43.68], [0.42, 3.79, 43.75], [3.12, 5.47, 41.75], [1.25, 2.12, 41.75], [0.37, 3.79, 41.75], [3.99, 3.79, 41.75], [3.16, 5.47, 39.78], [0.41, 3.79, 39.78], [1.31, 2.12, 38.69], [4.05, 3.8, 38.69], [2.2, 3.8, 37.61], [4.95, 2.12, 37.61], [2.24, 3.8, 35.63], [1.37, 2.12, 35.63], [4.99, 2.12, 35.63], [4.11, 3.8, 35.63], [2.17, 3.71, 33.66], [4.96, 2.13, 33.62], [1.29, 2.13, 32.43], [4.04, 3.84, 32.58], [3.16, 5.52, 31.63], [0.37, 3.88, 31.45], [1.07, 2.01, 29.8], [0.52, 3.82, 29.54]], "largest_force_eV_per_A": 0.066}, "notes_on_the_results": {"warnings": ["InGaO₃'s bare levels, and so the dipole, are those of its partly filled plane, and may be far from a real surface's. So may the line-up, where the crystals hardly bond.", "The comparison with measurements had no search of the whole zone, and took every spin–orbit shift from r²SCAN, so it doesn't test how the edges of Bi₂O₂Se are found here."]}, "run_times": ["structure search with the learned potential PET-MAD and D3 (105 atoms): 229 s on 16 vCPUs (AMD EPYC).", "r²SCAN+rVV10 potentials and edges of a bulk crystal in our DFT code, 2 runs (5 to 10 atoms): 5 to 6 s each on 16 vCPUs (AMD EPYC).", "HSE06 band edges of a bulk crystal in our DFT code, 2 runs (5 to 10 atoms): 6 to 8 s each on 16 vCPUs (AMD EPYC).", "r²SCAN+rVV10 relaxation of a slab in our DFT code, 3 runs (45 to 105 atoms): 53 to 792 s each on 16 vCPUs (AMD EPYC).", "r²SCAN+rVV10 single point of a slab in our DFT code, 3 runs (45 to 105 atoms): 23 to 125 s each on 16 vCPUs (AMD EPYC, Intel Xeon).", "HSE06 band edges of Bi₂O₂Se, at listed points and over the zone, in our DFT code (5 atoms): 14 s on 16 vCPUs (AMD EPYC).", "HSE06 band edges of Bi₂O₂Se over the zone, without and with spin–orbit coupling, each started from r²SCAN, in our DFT code (5 atoms): 34 s on 16 vCPUs (Intel Xeon).", "HSE06 band edges of InGaO₃, at listed points and over the zone, in our DFT code (10 atoms): 13 s on 16 vCPUs (AMD EPYC)."]}